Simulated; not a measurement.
{"formula": "Pt2AuS4", "space_group": "P2/m", "property": "orbital make-up of the electronic states", "method": {"name": "r²SCAN, with Löwdin's projections of the states", "program": "our DFT code", "known_error": "In our tests on 61 crystals, our DFT code and VASP agreed within 0.05 eV on a centre and 1 point on a share nine times in ten, but another choice of orbitals often changes a share by 10 to 60% of itself, and typically moves a centre by 0.1 eV, or by 0.3 for an early metal's d and 0.7 for a metal's p."}, "notes": ["Our DFT code projects the states on free atoms' orbitals, made orthogonal by Löwdin's method, and our own script averages over energy, so counts and shares are approximate.", "A shell's centre is the mean energy of the middle 80% of its filled states, over all its element's atoms, and its marks are the means around their 10% and 90% points. Its count includes its share of the bonds, so a formally empty shell has one too.", "Energies are from the valence-band top, and states are counted down to −12 eV, or −17 for S 3p. A shell may have gaps between its marks, so its centre is a mean and needn't be a level. Weight in a distant band can pull a mark far out, and the centre too.", "The shares of the highest filled and the lowest empty state are means over any states that are degenerate with them. Those within 0.3 eV can differ, since a flatter band nearby can outweigh that state.", "The rest of the states lies in shells that aren't named, such as most elements' outer s, or in no orbital, as between the atoms. Most metals' empty p shells aren't projected on, so their neighbours' counts and shares take in part of that weight.", "These states are calculated without spin–orbit coupling, which would split Au 5d and Pt 5d."], "caution": "The crystal's structure or ground state is in some doubt; see the notes after the results.", "structure": {"cell": {"a": 6.315, "b": 7.103, "c": 6.705, "beta": 116.1}, "sites": [["Pt", "1a", 0, 0, 0], ["Pt", "1g", 0.5, 0, 0.5], ["Pt", "2j", 0.5, 0.2466, 0], ["Au", "2n", 0.238, 0.5, 0.4244], ["S", "2m", 0.2328, 0, 0.7939], ["S", "2n", 0.2519, 0.5, 0.7857], ["S", "4o", 0.2946, 0.221, 0.2262]], "relaxed_in": "r²SCAN", "starting_structure": "a guess, made by putting other elements into another crystal's structure, and relaxing or resizing it with learned potentials"}, "values": {"filled_shells": {"Pt 5d": {"electrons_per_atom": 8.4, "centre_eV": -3.97, "lower_mark_eV": -6.5, "upper_mark_eV": -1.6}, "Au 5d": {"electrons_per_atom": 9.6, "centre_eV": -3.43, "lower_mark_eV": -5.5, "upper_mark_eV": -1.2}, "S 3p": {"electrons_per_atom": 4.4, "centre_eV": -4.11, "lower_mark_eV": -6.9, "upper_mark_eV": -0.9}}, "shares_within_0.3_eV_of_the_valence_band_top_percent": {"S 3p": 58, "Au 5d": 19, "Pt 5d": 18, "the rest": 5}, "shares_within_0.3_eV_of_the_conduction_band_bottom_percent": {"S 3p": 39, "Pt 5d": 37, "Au 5d": 4, "the rest": 20}, "shares_of_the_highest_filled_state_percent": {"S 3p": 61, "Pt 5d": 21, "Au 5d": 16, "the rest": 3}, "shares_of_the_lowest_empty_state_percent": {"Pt 5d": 40, "S 3p": 31, "Au 5d": 4, "the rest": 25}}, "ground_state": {"method": "r²SCAN", "program": "our DFT code", "energy_above_hull_meV_per_atom": 58, "magnetic_order": "none"}, "notes_on_the_results": {"notes": ["The remaining notes are on the crystal's structure and ground state.", "In r²SCAN, a gap as narrow as this crystal's is often half the real one, or less."]}, "run_times": {"this_property": ["Our DFT code, r²SCAN single point with density of states (14 atoms, 100 k-points, 720-point k-mesh for the density of states): 35 s on 16 vCPUs (AMD EPYC)."]}}